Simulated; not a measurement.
{"title": "Ordered monolayers of R–COOH (R = 1H,1H,2H,2H-perfluorohexyl) on bare GaN(10-10)", "method": "Plane-wave PAW DFT in VASP 6.6.1, at 0 K with no vibrations. rev-vdW-DF2 relaxed the structures, and r²SCAN+rVV10, optB88-vdW and BEEF-vdW are single points on those. The three vdW-DFs use VASP's recommended PAW datasets at 500 eV, and r²SCAN+rVV10 harder ones at 600 eV. The single points have real-space projectors, a dipole correction and on a metal a finer mesh of k-points than the relaxations. Smearing is Gaussian, of 0.15 eV on a metal and otherwise 0.03, and energies are extrapolated to none. At each density, rigid molecules with extended chains were packed from random starts, the learned potential PET-MAD-S with D3 relaxed and varied the best of those, and DFT relaxed the lowest few. The free molecule is the lowest of up to four conformers, with its chain extended. A second search on the potential began from the lowest arrangements of the heads and their protons that it had found with ethyl tails.", "known_errors": "This kind of calculation missed our marks against measured monolayers, each of which was compared at its measured density, or else at the one with the lowest energy per molecule. For 33 layers the change of work function was off by 0.5 to 0.6 eV (69 to 87%, by the functional), mostly too negative, which is about as poor as guessing one value. Only 8 of those were measured from a clean face, and there rev-vdW-DF2 was off by 0.4 eV (56%). The tilts of 22 were off by 23° (109%), mostly too large. The thicknesses of 13 were off by 18%, and the densities of 18 by 19%, both mostly too small. The energies are unchecked. A second, harder search of 55 random layers found a packing over 0.1 eV lower for 3 of them, by up to 0.3 eV (16%). It moved their changes of work function, which depend strongly on the packing, by about 0.14 eV (12%) on average, and by up to 1.6 eV. Finer k-points moved 16 layers' energies by at most 0.02 eV (0.3% on average). The layer is a perfect crystal with at most three molecules in its cell, on a flat face. So small a cell can space the heads unevenly, which overstates a layer's crowding. A real layer has disordered chains, domains and pinholes, and may rebuild the face, as thiolates do on Cu, Ag and Au by binding adatoms. The search started from the stated form of the head, with acidic protons free to move, so another form may be lower. No barrier to forming the layer, or to its falling apart, was calculated. The energies leave out the entropy that a gas loses on binding, and any solvent, so they don't by themselves say which density forms. ", "face": {"name": "bare GaN(10-10)", "made": "The slab was cut from the bulk crystal, with 4 bilayers and a bare, relaxed back. The lowest 2 are held. It keeps the lattice constants of r²SCAN+rVV10, and was relaxed again in each layer's own cell."}, "molecule": {"formula": "C₇H₅F₉O₂", "smiles": "OC(=O)CCC(F)(F)C(F)(F)C(F)(F)C(F)(F)F", "R": "1H,1H,2H,2H-perfluorohexyl"}, "equation": "R–COOH → RCOO* + H*", "notation": "* marks what is on the face, and a negative energy is downhill from the clean face and the gas. The H* is on one of the face's anions. A tilt is from the face's normal, and the thickness runs from the clean face's highest atom to each molecule's highest, both other than H, and is averaged over the cell's molecules. The change of work function is that of the vacuum level over the face, against that under the slab. It leaves out band bending.", "layers": [{"molecules_per_nm²": 3.04, "area_per_molecule_Å²": 32.9, "molecules_in_the_cell": 1, "k_points": "3×3", "energy_of_the_equation_per_molecule_eV": {"rev-vdW-DF2": -3.93, "r²SCAN+rVV10": -4.35, "optB88-vdW": -4.34, "BEEF-vdW": -3.77}, "energy_per_area_in_rev-vdW-DF2_eV_per_nm²": -11.9, "change_of_work_function_eV": {"rev-vdW-DF2": 0.05, "r²SCAN+rVV10": 0.08, "optB88-vdW": 0.06, "BEEF-vdW": 0.15}, "tilt_of_each_tail_degrees": [49], "thickness_Å": 8.4, "gauche_bonds_within_the_cell's_tails": 0, "each_molecule's_bonds_to_the_face_Å": ["O–Ga 1.96, O–Ga 2.03"], "packings_relaxed_with_the_potential": 220, "DFT's_other_packings_above_it_eV_per_molecule": [0.05, 0.05]}, {"molecules_per_nm²": 2.43, "area_per_molecule_Å²": 41.1, "molecules_in_the_cell": 2, "k_points": "1×3", "energy_of_the_equation_per_molecule_eV": {"rev-vdW-DF2": -3.87, "r²SCAN+rVV10": -4.29, "optB88-vdW": -4.25, "BEEF-vdW": -3.67}, "energy_per_area_in_rev-vdW-DF2_eV_per_nm²": -9.4, "change_of_work_function_eV": {"rev-vdW-DF2": -0.1, "r²SCAN+rVV10": -0.06, "optB88-vdW": -0.09, "BEEF-vdW": -0.01}, "tilt_of_each_tail_degrees": [78, 48], "thickness_Å": 7.3, "gauche_bonds_within_the_cell's_tails": 0, "each_molecule's_bonds_to_the_face_Å": ["O–Ga 1.96, O–Ga 2.01", "O–Ga 1.95, O–Ga 2.03"], "packings_relaxed_with_the_potential": 473, "DFT's_other_packings_above_it_eV_per_molecule": [0.01, 0.04]}, {"molecules_per_nm²": 2.03, "area_per_molecule_Å²": 49.3, "molecules_in_the_cell": 1, "k_points": "2×3", "energy_of_the_equation_per_molecule_eV": {"rev-vdW-DF2": -3.95, "r²SCAN+rVV10": -4.38, "optB88-vdW": -4.38, "BEEF-vdW": -3.73}, "energy_per_area_in_rev-vdW-DF2_eV_per_nm²": -8.0, "change_of_work_function_eV": {"rev-vdW-DF2": -0.08, "r²SCAN+rVV10": -0.06, "optB88-vdW": -0.08, "BEEF-vdW": -0.02}, "tilt_of_each_tail_degrees": [81], "thickness_Å": 5.7, "gauche_bonds_within_the_cell's_tails": 0, "each_molecule's_bonds_to_the_face_Å": ["O–Ga 1.96, O–Ga 2.04"], "packings_relaxed_with_the_potential": 224, "DFT's_other_packings_above_it_eV_per_molecule": [0.14, 0.19]}], "between_the_densities": {"molecules_per_nm²_with_the_lowest_energy_per_molecule": {"rev-vdW-DF2": 2.03, "r²SCAN+rVV10": 2.03, "optB88-vdW": 2.03, "BEEF-vdW": 3.04}, "one_density_is_within_0.05_eV_of_the_lowest_in_every_method": true, "energy_of_each_added_molecule_eV": {"from 2.03 to 2.43 per nm²": {"rev-vdW-DF2": -3.5, "r²SCAN+rVV10": -3.9, "optB88-vdW": -3.6, "BEEF-vdW": -3.4}, "from 2.43 to 3.04 per nm²": {"rev-vdW-DF2": -4.2, "r²SCAN+rVV10": -4.6, "optB88-vdW": -4.7, "BEEF-vdW": -4.2}}, "note": "An added molecule's energy is a small difference between two layers, which magnifies their errors several times."}, "structure_of_one_layer": {"molecules_per_nm²": 3.04, "cell_Å": [[0.323, 6.063, 0.0], [-5.261, 3.032, 0.0], [0.0, 0.0, 36.0]], "atoms_Å": ["Ga -1.15 5.45 1.25 held", "N -2.00 7.02 1.00 held", "Ga -1.23 2.26 1.80 held", "N -2.16 3.97 1.88 held", "Ga -0.01 0.02 3.78 held", "N -0.94 1.72 3.73 held", "Ga -5.10 6.06 4.62 held", "N -0.77 4.75 4.65 held", "Ga -3.86 3.79 6.52", "N -4.81 5.50 6.50", "Ga -3.71 6.83 7.39", "N -4.65 8.55 7.44", "Ga -2.52 4.51 9.30", "N -3.39 6.26 9.22", "Ga -2.72 1.58 10.15", "N -3.56 3.25 10.24", "Ga -3.94 3.93 1.25 held", "N -4.80 5.51 1.00 held", "Ga -3.70 6.81 1.80 held", "N -4.62 8.52 1.88 held", "Ga -2.48 4.57 3.78 held", "N -3.40 6.27 3.73 held", "Ga -2.31 7.58 4.62 held", "N -3.56 3.23 4.65 held", "Ga -1.08 5.31 6.51", "N -2.00 7.03 6.49", "Ga -1.24 2.27 7.44", "N -2.16 3.99 7.43", "Ga -4.88 9.13 9.33", "N -0.94 1.71 9.35", "Ga 0.19 3.06 10.12", "N -0.76 4.73 10.16", "O -4.50 5.88 11.98", "C -3.29 5.92 12.40", "O -2.36 6.65 11.91", "C -2.91 5.03 13.55", "C -4.04 4.08 13.97", "C -3.58 3.20 15.11", "F -3.09 3.97 16.14", "F -2.55 2.37 14.69", "C -4.70 2.29 15.69", "F -5.05 1.39 14.71", "F -5.80 3.05 15.97", "C -4.33 1.49 16.99", "F -3.99 2.36 17.98", "F -3.26 0.69 16.72", "C -5.46 0.58 17.57", "F -4.96 -0.14 18.59", "F -5.94 -0.27 16.63", "F -6.49 1.33 18.03", "H -2.02 4.46 13.24", "H -2.59 5.67 14.39", "H -4.33 3.44 13.11", "H -4.93 4.65 14.28", "H -0.91 5.03 11.13"]}, "run_times": ["rev-vdW-DF2 relaxation of a molecule in VASP, with the learned potential PET-MAD-S choosing the steps, 2 runs (23 atoms): 776 to 960 s each on 32 vCPUs (AMD EPYC).", "single points of a molecule in VASP, in rev-vdW-DF2, optB88-vdW, BEEF-vdW (23 atoms): 309 s on 32 vCPUs (AMD EPYC).", "single points of a molecule in VASP, in r²SCAN+rVV10 (23 atoms): 320 s on 32 vCPUs (AMD EPYC).", "search over packings with the learned potential PET-MAD-S and D3, 12 runs (43 to 71 atoms): 148 to 588 s each on 16 vCPUs (AMD EPYC, Intel Xeon).", "rev-vdW-DF2 relaxation in VASP, with the learned potential PET-MAD-S choosing the steps, 12 runs (55 to 126 atoms): 298 to 1,626 s each on 32 vCPUs (AMD EPYC, Intel Xeon).", "rev-vdW-DF2 relaxation in VASP, with the learned potential PET-MAD-S choosing the steps, 6 runs (32 to 48 atoms): 349 to 1,302 s each on 16 vCPUs (AMD EPYC, Intel Xeon).", "single points in VASP, in rev-vdW-DF2, optB88-vdW, BEEF-vdW, 4 runs (55 to 126 atoms): 488 to 1,785 s each on 32 vCPUs (AMD EPYC, Intel Xeon).", "single points in VASP, in r²SCAN+rVV10, 6 runs (32 to 126 atoms): 1,098 to 5,514 s each on 32 vCPUs (AMD EPYC, Intel Xeon).", "single points in VASP, in rev-vdW-DF2, with spin, 3 runs (55 to 126 atoms): 245 to 834 s each on 32 vCPUs (AMD EPYC, Intel Xeon).", "single points in VASP, in rev-vdW-DF2, optB88-vdW, BEEF-vdW, 2 runs (32 to 48 atoms): 539 to 1,157 s each on 16 vCPUs (AMD EPYC).", "search over packings with the learned potential PET-MAD-S and D3, 6 runs (102 to 126 atoms): 832 to 1,302 s each on 32 vCPUs (AMD EPYC, Intel Xeon)."]}